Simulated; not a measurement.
{"material": "Pa-3 MgTe₂(110) on P-4m2 AlInAs₂(100) [zincblende (110)]", "family": "junctions of semiconductors and insulators", "design": {"substrate": "AlInAs2", "film": "MgTe2", "fit": 1}, "method": "One abrupt interface between two stoichiometric slabs in vacuum, at 0 K, with the film strained to the substrate. Indices are on the axes of each space group's standard setting. Each crystal was relaxed beforehand in r²SCAN+rVV10 in VASP. The learned potential PET-MAD ranked its faces and endings, and with D3 chose the arrangement, and but for magnetic metals and some other magnets set the film's thinning and inner displacements and each slab's far face, which DFT holds as they are. r²SCAN+rVV10 in our DFT code (PAW, 480 eV, dipole correction) relaxed up to 6 Å on each side of the interface, and the same atoms of each slab alone, for up to three pairs of endings. The values are those of the pair with the highest work of separation less the cost of its two cuts, which is the potential's less what the bare slabs gain in DFT. Band edges are those of the unstrained bulk crystals in HSE06, plus any spin–orbit shift from r²SCAN in VASP, lined up by the atoms' potentials in each slab's middle, and followed to the interface along any field there.", "check_against_measurements": {"summary": "The valence offsets were compared with published measurements on 103 pairs, whatever face was measured, and the conduction offsets on 40, many of them derived from measured gaps. They were 0.91 and 0.93 eV off (root mean square). Half of the valence offsets were within 0.38 eV, but 19 missed by over 1 eV, and the worst by 3.9 eV. Sorted afterwards, those with a face that is said to be made neutral by a partly filled plane, or with a warning of a field, did no better than predicting no change, and those with a gap of over 6 eV were about 1.2 eV off. The work and the dipole are unchecked. About a fifth of the library was added after this comparison: most of its magnets, ordered alloys and semimetals, every crystal of over 24 atoms, and those with Pr, Nd or a noble gas.", "properties": {"valence offset": {"bar": "missed, with a mean error in a change of 0.92 eV, against a bar of 0.35 and 1.76 for predicting no change", "least_change_taken_as_resolved": "0.95 eV"}, "conduction offset": {"bar": "missed, with a mean error in a change of 0.70 eV, against a bar of 0.35 and 1.42 for predicting no change", "least_change_taken_as_resolved": "0.95 eV"}}}, "warnings": ["Under this face, AlInAs₂'s ordered cell has planes with unlike shares of In and Al, where a random alloy's are alike. So its bare levels and the values belong to this ordering and ending, and needn't be the alloy's.", "AlInAs₂ is a small ordered cell, which stands for a crystal whose mixed atoms are usually disordered. Its gap and band edges may differ from a random one's by a few tenths of an eV.", "Nothing tests how far the two crystals would react in time, or whether this interface could be grown. Other faces, endings or oxygen contents can give very different values."], "caution": "Some of these results are doubtful; see the notes after them.", "substrate": {"formula": "AlInAs2", "space_group": "P-4m2", "lattice_lengths_A": [4.14, 4.14, 5.898], "face": "(100)", "cells_in_the_ending": 1, "outer_planes_before_relaxing": "AlAs, InAs at 2.1 Å", "on_the_relaxed_bare_face": "each element's outermost atom lies at a depth of 0.0 Å for As, 0.8 Å for Al and 2.2 Å for In", "hse06_gap_eV": 1.4, "r2scan_rvv10_gap_without_spin_orbit_coupling_eV": 1.22, "spin_orbit_coupling_included": true, "bare_ionisation_energy_eV": 5.44, "bare_electron_affinity_eV": 4.05}, "film": {"formula": "MgTe2", "space_group": "Pa-3", "lattice_lengths_A": [7.043, 7.043, 7.043], "face": "(110)", "cells_in_the_ending": 1, "outer_planes_before_relaxing": "Te, Mg₂Te₂ at 1.1 Å, Te₂ at 2.4 Å (the cut goes through a plane of Te₂, and leaves it partly filled, with Te)", "on_the_relaxed_bare_face": "each element's outermost atom lies at a depth of 0.0 Å for Te and 1.5 Å for Mg", "note": "The lattice lengths are the unstrained crystal's, and the bare levels the strained film's.", "hse06_gap_eV": 1.74, "r2scan_rvv10_gap_without_spin_orbit_coupling_eV": 1.33, "spin_orbit_coupling_included": true, "bare_ionisation_energy_eV": 5.5, "bare_electron_affinity_eV": 3.76}, "fit": "1 cell of MgTe₂(110) on 3 of AlInAs₂(100), with [001] along [011], in 73.3 Å² and 126 atoms; the film is strained by +2.6% and +1.8% in the plane and −1.2% along its normal", "values": {"valence_offset_eV": -0.32, "conduction_offset_eV": 0.02, "work_of_separation_J_per_m2": 0.8, "shortest_distance_across_A": 2.59, "interface_dipole_eV": -0.26, "alignment": "between types I and II, as the two conduction edges are nearly level"}, "standard_errors": {}, "definitions": {"valence_offset_eV": "The film's valence edge less the substrate's.", "conduction_offset_eV": "The film's conduction edge less the substrate's.", "work_of_separation_J_per_m2": "The energy to part the interface into two relaxed slabs, with the film still strained.", "shortest_distance_across_A": "The shortest distance between an atom of the substrate and one of the film.", "interface_dipole_eV": "How far joining raises the film's levels against the substrate's, from where a common vacuum level puts them."}, "search": ["the learned potential PET-MAD, with D3's dispersion, relaxed 32 placings of 2 pairs of endings, and has a work of separation of 0.80 J/m² for this one", "AlInAs₂ ends, before relaxing and in one cell of its face, in AlAs, InAs at 2.1 Å", "MgTe₂ ends, before relaxing and in one cell of its face, in Te, Mg₂Te₂ at 1.1 Å, Te₂ at 2.4 Å (the cut goes through a plane of Te₂, and leaves it partly filled, with Te)", "AlInAs₂'s indices are on its ordered cell's axes, and its (100) is the (110) face of its parent zincblende"], "other_endings": ["in the same DFT with AlInAs₂ ending in InAs, AlAs at 2.1 Å, which ranks 0.25 J/m² behind: valence offset −0.44 eV, conduction offset −0.09 eV, dipole −0.26 eV and work of separation 0.55 J/m², with a bare ionisation energy of 5.33 eV for AlInAs₂ and Mg–As nearest across (its joined cell's furthest atom, of In, moved 0.60 Å)"], "bonding": "shortest distance across 2.59 Å (Te–Al, the film's atom first); contacts within 1.17 times their covalent radii and 0.7 Å of both atoms' shortest: Te–Al 4.1 per nm² at 2.59–2.83 Å, Mg–As 2.7 per nm² at 2.62 Å, Te–As 1.4 per nm² at 2.80 Å", "structure": {"cell_A": [[4.14, 5.898, 0.0], [-8.28, 5.898, 0.0], [0.0, 0.0, 60.48]], "symbols": "In As Al As In As Al As In As Al As In As Al As In As Al As In As Al As In As Al As In As Al As In As Al As In As Al As In As Al As In As Al As In As Al As In As Al As In As Al As In As Al As In As Al As In As Al As Te Mg Mg Te Te Te Te Mg Mg Te Te Te Te Mg Mg Te Te Te Te Mg Mg Te Te Te Te Mg Mg Te Te Te Te Mg Mg Te Te Te Te Mg Mg Te Te Te Te Mg Mg Te Te Te Te Mg Mg Te Te Te", "substrate_atoms": 72, "positions_from_the_learned_potential_A": [[-4.14, 5.46, 7.78], [-2.07, 9.97, 7.13], [-2.07, 8.85, 9.31], [-4.14, 7.5, 9.38], [-4.14, 5.88, 11.47], [-2.07, 10.16, 11.43], [-2.07, 8.85, 13.52], [-4.14, 7.5, 13.52], [-4.14, 5.9, 15.59], [-2.07, 10.2, 15.59], [-2.07, 8.85, 17.66], [-4.14, 7.5, 17.66], [-4.14, 5.9, 19.73], [-2.07, 10.2, 19.73], [-2.07, 8.85, 21.8], [-4.14, 7.5, 21.8], [-4.14, 5.9, 23.87], [-2.07, 10.2, 23.87], [-2.04, 8.84, 25.88], [-4.12, 7.52, 25.94], [-4.08, 6.01, 28.09], [-6.15, 4.4, 27.84], [-1.95, 8.92, 29.82], [-3.98, 7.62, 30.19], [-4.14, 11.36, 7.78], [2.07, 4.08, 7.13], [-6.21, 8.85, 9.31], [0.0, 1.6, 9.38], [-4.14, 11.78, 11.47], [2.07, 4.27, 11.43], [2.07, 2.95, 13.52], [0.0, 1.6, 13.52], [0.0, 0.0, 15.59], [2.07, 4.3, 15.59], [2.07, 2.95, 17.66], [0.0, 1.6, 17.66], [0.0, 0.0, 19.73], [2.07, 4.3, 19.73], [2.07, 2.95, 21.8], [0.0, 1.6, 21.8], [0.0, 0.0, 23.87], [2.07, 4.3, 23.87], [-6.23, 8.82, 25.93], [-0.03, 1.59, 25.96], [4.11, 5.86, 28.03], [2.01, 4.24, 28.02], [-6.01, 8.97, 30.17], [-0.12, 1.44, 30.22], [-0.0, 5.46, 7.78], [-2.07, 4.08, 7.13], [-2.07, 2.95, 9.31], [0.0, 7.5, 9.38], [0.0, 5.88, 11.47], [-2.07, 4.27, 11.43], [-2.07, 2.95, 13.52], [0.0, 7.5, 13.52], [-0.0, 5.9, 15.59], [-2.07, 4.3, 15.59], [-2.07, 2.95, 17.66], [0.0, 7.5, 17.66], [-0.0, 5.9, 19.73], [-2.07, 4.3, 19.73], [-2.07, 2.95, 21.8], [0.0, 7.5, 21.8], [-0.0, 5.9, 23.87], [-2.07, 4.3, 23.87], [-2.09, 2.94, 25.93], [0.0, 7.46, 25.96], [-0.04, 5.89, 28.08], [-2.09, 4.27, 28.0], [-2.18, 2.82, 29.99], [-0.08, 7.41, 30.21], [-2.1, 9.34, 53.35], [0.55, 4.63, 51.7], [-3.54, 7.43, 51.82], [-1.81, 2.91, 52.19], [3.01, 6.09, 52.26], [-5.27, 5.05, 51.27], [-1.07, 6.73, 50.78], [-7.74, 5.9, 49.83], [-3.45, 3.09, 49.77], [-4.26, 8.94, 49.58], [1.27, 2.87, 49.67], [-1.92, 5.29, 48.53], [2.21, 6.77, 48.41], [-3.54, 7.4, 47.26], [0.6, 4.45, 47.27], [-6.06, 5.77, 47.26], [-1.02, 9.04, 47.26], [-1.01, 2.16, 46.14], [-5.15, 9.53, 45.93], [-3.54, 2.97, 44.8], [-7.68, 5.93, 44.8], [-0.08, 5.94, 44.8], [-2.86, 5.91, 44.8], [-6.07, 8.21, 43.68], [-1.94, 9.7, 43.47], [0.6, 4.45, 42.34], [-3.54, 7.4, 42.34], [-1.92, 2.82, 42.34], [3.12, 6.09, 42.34], [-5.15, 5.11, 41.22], [-1.01, 6.58, 41.01], [-7.68, 5.92, 39.88], [-3.54, 2.98, 39.88], [-4.22, 8.89, 39.88], [1.28, 2.96, 39.88], [-1.93, 5.27, 38.76], [2.2, 6.75, 38.55], [-3.54, 7.4, 37.42], [0.6, 4.45, 37.42], [-6.06, 5.77, 37.42], [-1.02, 9.04, 37.42], [-1.01, 2.03, 36.19], [-5.28, 9.39, 35.98], [-3.53, 3.07, 34.93], [-7.63, 5.65, 35.01], [-0.06, 6.08, 35.06], [-2.83, 5.89, 35.21], [-6.12, 7.92, 33.75], [-2.05, 9.26, 33.75], [0.19, 5.73, 32.2], [-3.65, 6.61, 32.57], [-2.01, 4.08, 32.25], [2.96, 5.28, 31.81], [-5.83, 4.97, 31.59]], "relaxed_positions_A": [[-4.14, 5.46, 7.78], [-2.07, 9.97, 7.13], [-2.07, 8.85, 9.31], [-4.14, 7.5, 9.38], [-4.14, 5.88, 11.47], [-2.07, 10.16, 11.43], [-2.07, 8.85, 13.52], [-4.14, 7.5, 13.52], [-4.14, 5.9, 15.59], [-2.07, 10.2, 15.59], [-2.07, 8.85, 17.66], [-4.14, 7.5, 17.66], [-4.14, 5.9, 19.73], [-2.07, 10.2, 19.73], [-2.07, 8.85, 21.8], [-4.14, 7.5, 21.8], [-4.14, 5.9, 23.87], [-2.07, 10.2, 23.87], [-2.04, 8.84, 25.88], [-4.12, 7.51, 25.95], [-4.08, 6.0, 28.09], [-6.15, 4.4, 27.83], [-1.95, 8.93, 29.82], [-3.97, 7.61, 30.2], [-4.14, 11.36, 7.78], [2.07, 4.08, 7.13], [-6.21, 8.85, 9.31], [0.0, 1.6, 9.38], [-4.14, 11.78, 11.47], [2.07, 4.27, 11.43], [2.07, 2.95, 13.52], [0.0, 1.6, 13.52], [0.0, 0.0, 15.59], [2.07, 4.3, 15.59], [2.07, 2.95, 17.66], [0.0, 1.6, 17.66], [0.0, 0.0, 19.73], [2.07, 4.3, 19.73], [2.07, 2.95, 21.8], [0.0, 1.6, 21.8], [0.0, 0.0, 23.87], [2.07, 4.3, 23.87], [-6.22, 8.81, 25.92], [-0.03, 1.58, 25.96], [4.1, 5.85, 28.02], [2.0, 4.24, 28.01], [-5.96, 9.0, 30.17], [-0.12, 1.44, 30.19], [-0.0, 5.46, 7.78], [-2.07, 4.08, 7.13], [-2.07, 2.95, 9.31], [0.0, 7.5, 9.38], [0.0, 5.88, 11.47], [-2.07, 4.27, 11.43], [-2.07, 2.95, 13.52], [0.0, 7.5, 13.52], [0.0, 5.9, 15.59], [-2.07, 4.3, 15.59], [-2.07, 2.95, 17.66], [0.0, 7.5, 17.66], [0.0, 5.9, 19.73], [-2.07, 4.3, 19.73], [-2.07, 2.95, 21.8], [0.0, 7.5, 21.8], [0.0, 5.9, 23.87], [-2.07, 4.3, 23.87], [-2.1, 2.95, 25.93], [-0.0, 7.45, 25.97], [-0.05, 5.9, 28.1], [-2.1, 4.28, 28.0], [-2.18, 2.82, 29.99], [-0.09, 7.41, 30.21], [-2.09, 9.35, 53.4], [0.55, 4.64, 51.74], [-3.54, 7.44, 51.87], [-1.81, 2.92, 52.24], [3.01, 6.1, 52.31], [-5.27, 5.05, 51.32], [-1.07, 6.74, 50.83], [-7.74, 5.91, 49.88], [-3.44, 3.1, 49.82], [-4.26, 8.94, 49.63], [1.27, 2.87, 49.71], [-1.92, 5.3, 48.58], [2.21, 6.78, 48.46], [-3.54, 7.41, 47.31], [0.6, 4.46, 47.31], [-6.06, 5.78, 47.31], [-1.02, 9.04, 47.31], [-1.01, 2.17, 46.19], [-5.15, 9.54, 45.98], [-3.54, 2.98, 44.85], [-7.68, 5.94, 44.85], [-0.08, 5.95, 44.85], [-2.86, 5.92, 44.85], [-6.07, 8.22, 43.73], [-1.94, 9.7, 43.51], [0.6, 4.46, 42.39], [-3.54, 7.41, 42.39], [-1.92, 2.83, 42.39], [3.12, 6.09, 42.39], [-5.15, 5.12, 41.26], [-1.01, 6.59, 41.06], [-7.68, 5.93, 39.93], [-3.54, 2.99, 39.93], [-4.22, 8.9, 39.93], [1.28, 2.97, 39.92], [-1.93, 5.27, 38.8], [2.2, 6.76, 38.59], [-3.54, 7.41, 37.46], [0.6, 4.46, 37.47], [-6.06, 5.78, 37.46], [-1.02, 9.04, 37.47], [-1.0, 2.04, 36.23], [-5.29, 9.4, 36.01], [-3.52, 3.07, 34.97], [-7.6, 5.67, 35.03], [-0.06, 6.08, 35.08], [-2.85, 5.89, 35.24], [-6.11, 7.97, 33.74], [-2.03, 9.3, 33.76], [0.19, 5.75, 32.22], [-3.63, 6.59, 32.59], [-1.99, 4.06, 32.26], [2.97, 5.31, 31.81], [-5.81, 4.99, 31.57]], "largest_force_eV_per_A": 0.028}, "notes_on_the_results": {"warnings": ["MgTe₂'s bare levels, and so the dipole, are those of its partly filled plane, and may be far from a real surface's. So may the line-up, where the crystals hardly bond.", "The joined cell has rearranged, moving an atom of Mg in MgTe₂ by 1.4 Å, and another search could end elsewhere.", "The crystals have begun to react or mix, and the values include that. These atoms have lost at least half of their shortest bonds to their own crystal, and are bonded to the other: 1 Te of MgTe₂ (from Te to As)."]}, "run_times": ["structure search with the learned potential PET-MAD and D3 (126 atoms): 259 s on 16 vCPUs (AMD EPYC).", "r²SCAN+rVV10 potentials and edges of a bulk crystal in our DFT code, 2 runs (4 to 12 atoms): 4 to 6 s each on 16 vCPUs (AMD EPYC).", "HSE06 band edges of a bulk crystal in our DFT code, 2 runs (4 to 12 atoms): 7 to 18 s each on 16 vCPUs (AMD EPYC).", "r²SCAN+rVV10 relaxation of a slab in our DFT code, 5 runs (54 to 126 atoms): 42 to 993 s each on 16 vCPUs (AMD EPYC, Intel Xeon).", "r²SCAN+rVV10 single point of a slab in our DFT code, 5 runs (54 to 126 atoms): 37 to 361 s each on 16 vCPUs (AMD EPYC, Intel Xeon)."]}